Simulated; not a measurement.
{"material": "P2₁/m HfS₃(001) on I-42m Cu₂ZnSiTe₄(001)", "family": "junctions of semiconductors and insulators", "design": {"substrate": "Cu2ZnSiTe4", "film": "HfS3", "fit": 1}, "method": "One abrupt interface between two stoichiometric slabs in vacuum, at 0 K, with the film strained to the substrate. Indices are on the axes of each space group's standard setting. Each crystal was relaxed beforehand in r²SCAN+rVV10 in VASP. The learned potential PET-MAD ranked its faces and endings, and with D3 chose the arrangement, and but for magnetic metals and some other magnets set the film's thinning and inner displacements and each slab's far face, which DFT holds as they are. r²SCAN+rVV10 in our DFT code (PAW, 480 eV, dipole correction) relaxed up to 6 Å on each side of the interface, and the same atoms of each slab alone, for up to three pairs of endings. The values are those of the pair with the highest work of separation less the cost of its two cuts, which is the potential's less what the bare slabs gain in DFT. Band edges are those of the unstrained bulk crystals in HSE06, plus any spin–orbit shift from r²SCAN in VASP, lined up by the atoms' potentials in each slab's middle, and followed to the interface along any field there.", "check_against_measurements": {"summary": "The valence offsets were compared with published measurements on 103 pairs, whatever face was measured, and the conduction offsets on 40, many of them derived from measured gaps. They were 0.91 and 0.93 eV off (root mean square). Half of the valence offsets were within 0.38 eV, but 19 missed by over 1 eV, and the worst by 3.9 eV. Sorted afterwards, those with a face that is said to be made neutral by a partly filled plane, or with a warning of a field, did no better than predicting no change, and those with a gap of over 6 eV were about 1.2 eV off. The work and the dipole are unchecked. About a fifth of the library was added after this comparison: most of its magnets, ordered alloys and semimetals, every crystal of over 24 atoms, and those with Pr, Nd or a noble gas.", "properties": {"valence offset": {"bar": "missed, with a mean error in a change of 0.92 eV, against a bar of 0.35 and 1.76 for predicting no change", "least_change_taken_as_resolved": "0.95 eV"}, "conduction offset": {"bar": "missed, with a mean error in a change of 0.70 eV, against a bar of 0.35 and 1.42 for predicting no change", "least_change_taken_as_resolved": "0.95 eV"}}}, "warnings": ["Nothing tests how far the two crystals would react in time, or whether this interface could be grown. Other faces, endings or oxygen contents can give very different values."], "caution": "Some of these results are doubtful; see the notes after them.", "substrate": {"formula": "Cu2ZnSiTe4", "space_group": "I-42m", "lattice_lengths_A": [5.952, 5.952, 11.845], "face": "(001)", "cells_in_the_ending": 1, "outer_planes_before_relaxing": "Cu, Te₂ at 1.4 Å, ZnSi at 3.0 Å (the cut goes through a plane of Cu₂, and leaves it partly filled, with Cu)", "on_the_relaxed_bare_face": "each element's outermost atom lies at a depth of 0.0 Å for Cu, 0.2 Å for Te, 1.7 Å for Zn and 1.8 Å for Si", "hse06_gap_eV": 0.88, "r2scan_rvv10_gap_without_spin_orbit_coupling_eV": 0.5, "spin_orbit_coupling_included": true, "bare_ionisation_energy_eV": 4.71, "bare_electron_affinity_eV": 3.83}, "film": {"formula": "HfS3", "space_group": "P2_1/m", "lattice_lengths_A": [5.096, 3.591, 8.996], "face": "(001)", "cells_in_the_ending": 1, "outer_planes_before_relaxing": "S₂, Hf at 1.6 Å, S at 2.5 Å", "on_the_relaxed_bare_face": "each element's outermost atom lies at a depth of 0.0 Å for S and 1.6 Å for Hf", "note": "The lattice lengths are the unstrained crystal's, and the bare levels the strained film's.", "hse06_gap_eV": 1.94, "r2scan_rvv10_gap_without_spin_orbit_coupling_eV": 1.41, "spin_orbit_coupling_included": true, "bare_ionisation_energy_eV": 6.5, "bare_electron_affinity_eV": 4.56}, "fit": "6 cells of HfS₃(001) on 3 of Cu₂ZnSiTe₄(001), with [1-10] along [100], in 106.3 Å² and 240 atoms; the film is strained by +1.4% and −4.5% in the plane and +1.1% along its normal", "values": {"valence_offset_eV": -1.55, "conduction_offset_eV": -0.49, "work_of_separation_J_per_m2": 0.34, "shortest_distance_across_A": 2.28, "interface_dipole_eV": 0.24, "alignment": "staggered (type II), with the lower conduction edge in HfS₃ and the higher valence edge in Cu₂ZnSiTe₄"}, "standard_errors": {"valence_offset_eV": 0.2, "conduction_offset_eV": 0.2, "interface_dipole_eV": 0.2}, "definitions": {"valence_offset_eV": "The film's valence edge less the substrate's.", "conduction_offset_eV": "The film's conduction edge less the substrate's.", "work_of_separation_J_per_m2": "The energy to part the interface into two relaxed slabs, with the film still strained.", "shortest_distance_across_A": "The shortest distance between an atom of the substrate and one of the film.", "interface_dipole_eV": "How far joining raises the film's levels against the substrate's, from where a common vacuum level puts them.", "standard_errors": "Rough allowances for tied endings, a field in a slab, charge in r²SCAN's bands or a semimetal's gap on the k-mesh. They aren't statistical, and leave out the method's own error."}, "search": ["the learned potential PET-MAD, with D3's dispersion, relaxed 32 placings, and has a work of separation of 0.42 J/m² for this one", "Cu₂ZnSiTe₄ ends, before relaxing and in one cell of its face, in Cu, Te₂ at 1.4 Å, ZnSi at 3.0 Å (the cut goes through a plane of Cu₂, and leaves it partly filled, with Cu)", "HfS₃ ends, before relaxing and in one cell of its face, in S₂, Hf at 1.6 Å, S at 2.5 Å"], "other_endings": [], "bonding": "shortest distance across 2.28 Å (S–Cu, the film's atom first); contacts within 1.17 times their covalent radii and 0.7 Å of both atoms' shortest: S–Cu 2.8 per nm² at 2.28–2.36 Å", "structure": {"cell_A": [[5.952, 0.0, 0.0], [0.0, 17.856, 0.0], [0.0, 0.0, 61.44]], "symbols": "Cu Te Te Zn Si Te Te Cu Cu Te Te Zn Si Te Te Cu Cu Te Te Zn Si Te Te Cu Cu Te Te Zn Si Te Te Cu Cu Te Te Zn Si Te Te Cu Cu Te Te Zn Si Te Te Cu Cu Te Te Zn Si Te Te Cu Cu Te Te Zn Si Te Te Cu Cu Te Te Zn Si Te Te Cu Cu Te Te Zn Si Te Te Cu Cu Te Te Zn Si Te Te Cu Cu Te Te Zn Si Te Te Cu S S Hf S S Hf S S S S Hf S S Hf S S S S Hf S S Hf S S S S Hf S S Hf S S S S Hf S S Hf S S S S Hf S S Hf S S S S Hf S S Hf S S S S Hf S S Hf S S S S Hf S S Hf S S S S Hf S S Hf S S S S Hf S S Hf S S S S Hf S S Hf S S S S Hf S S Hf S S S S Hf S S Hf S S S S Hf S S Hf S S S S Hf S S Hf S S S S Hf S S Hf S S S S Hf S S Hf S S", "substrate_atoms": 96, "positions_from_the_learned_potential_A": [[2.96, 5.99, 6.59], [1.22, 4.36, 6.73], [4.75, 1.61, 6.73], [2.97, 2.97, 8.23], [5.95, 5.95, 8.3], [4.49, 4.51, 9.83], [1.46, 1.44, 9.83], [5.95, 2.98, 11.26], [2.98, 5.95, 11.26], [4.42, 1.54, 12.68], [1.54, 4.42, 12.68], [5.95, 5.95, 14.22], [2.98, 2.98, 14.22], [1.54, 1.54, 15.75], [4.42, 4.42, 15.75], [2.98, 5.95, 17.18], [5.95, 2.98, 17.18], [1.44, 4.51, 18.61], [4.51, 1.44, 18.61], [2.98, 2.98, 20.14], [5.95, 5.95, 20.14], [4.51, 4.51, 21.68], [1.44, 1.44, 21.68], [5.95, 2.98, 23.1], [2.98, 5.95, 23.1], [4.43, 1.53, 24.51], [1.55, 4.39, 24.53], [0.0, 0.02, 26.1], [3.0, 2.94, 26.08], [1.66, 1.42, 27.61], [4.28, 4.48, 27.64], [0.21, 3.19, 28.63], [2.96, 11.94, 6.59], [1.22, 10.31, 6.73], [4.75, 7.56, 6.73], [2.97, 8.92, 8.23], [5.95, 11.9, 8.3], [4.49, 10.47, 9.83], [1.46, 7.39, 9.83], [5.95, 8.93, 11.26], [2.98, 11.9, 11.26], [4.42, 7.49, 12.68], [1.54, 10.37, 12.68], [5.95, 11.9, 14.22], [2.98, 8.93, 14.22], [1.54, 7.49, 15.75], [4.42, 10.37, 15.75], [2.98, 11.9, 17.18], [5.95, 8.93, 17.18], [1.44, 10.46, 18.61], [4.51, 7.39, 18.61], [2.98, 8.93, 20.14], [5.95, 11.9, 20.14], [4.51, 10.46, 21.68], [1.44, 7.39, 21.68], [5.95, 8.93, 23.1], [2.98, 11.9, 23.1], [4.45, 7.47, 24.5], [1.52, 10.38, 24.54], [5.93, 5.9, 26.1], [3.01, 8.92, 26.02], [1.77, 7.28, 27.49], [4.31, 10.42, 27.61], [0.14, 8.87, 28.42], [2.96, 0.04, 6.59], [1.22, 16.26, 6.73], [4.75, 13.51, 6.73], [2.97, 14.87, 8.23], [5.95, 17.86, 8.3], [4.49, 16.42, 9.83], [1.46, 13.34, 9.83], [5.95, 14.88, 11.26], [2.98, 17.86, 11.26], [4.42, 13.44, 12.68], [1.54, 16.32, 12.68], [5.95, 17.86, 14.22], [2.98, 14.88, 14.22], [1.54, 13.44, 15.75], [4.42, 16.32, 15.75], [2.98, 17.86, 17.18], [5.95, 14.88, 17.18], [1.44, 16.42, 18.61], [4.51, 13.34, 18.61], [2.98, 14.88, 20.14], [5.95, 17.86, 20.14], [4.51, 16.42, 21.68], [1.44, 13.34, 21.68], [5.95, 14.88, 23.1], [2.98, 17.86, 23.1], [4.4, 13.46, 24.56], [1.5, 16.34, 24.51], [5.95, 11.94, 26.16], [2.93, 14.93, 26.08], [1.59, 13.45, 27.68], [4.22, 16.52, 27.56], [5.62, 14.76, 28.65], [2.05, 5.22, 54.83], [5.75, 7.03, 54.85], [5.89, 9.09, 53.28], [1.92, 7.6, 52.34], [4.9, 7.6, 51.42], [0.93, 6.11, 50.49], [1.07, 8.2, 48.93], [2.77, 7.01, 48.93], [4.97, 7.52, 45.83], [0.71, 6.32, 45.84], [0.86, 8.4, 44.28], [2.84, 6.91, 43.33], [5.82, 6.91, 42.41], [1.85, 5.42, 41.47], [1.99, 7.51, 39.91], [5.67, 9.3, 39.91], [5.89, 6.83, 36.81], [1.63, 5.64, 36.82], [1.78, 7.71, 35.26], [5.75, 9.19, 34.34], [0.78, 6.23, 33.38], [4.74, 7.72, 32.5], [2.89, 6.86, 30.94], [0.52, 8.72, 30.73], [4.04, 8.19, 54.83], [1.78, 10.0, 54.85], [1.92, 12.07, 53.28], [3.91, 10.58, 52.34], [0.93, 10.58, 51.42], [2.92, 9.09, 50.49], [3.06, 11.17, 48.93], [4.76, 9.99, 48.93], [1.0, 10.5, 45.83], [2.69, 9.3, 45.84], [2.84, 11.38, 44.28], [4.83, 9.89, 43.33], [1.85, 9.89, 42.41], [3.83, 8.4, 41.47], [3.97, 10.48, 39.91], [1.71, 12.27, 39.91], [1.92, 9.81, 36.81], [3.61, 8.61, 36.82], [3.76, 10.69, 35.26], [1.79, 12.19, 34.33], [2.75, 9.19, 33.41], [0.8, 10.7, 32.52], [4.78, 9.87, 31.15], [2.61, 11.61, 30.86], [2.05, 14.14, 54.83], [5.75, 15.95, 54.85], [5.89, 0.16, 53.28], [1.92, 16.53, 52.34], [4.9, 16.53, 51.42], [0.93, 15.04, 50.49], [1.07, 17.12, 48.93], [2.77, 15.94, 48.93], [4.97, 16.45, 45.83], [0.71, 15.25, 45.84], [0.86, 17.33, 44.28], [2.84, 15.84, 43.33], [5.82, 15.84, 42.41], [1.85, 14.35, 41.47], [1.99, 16.44, 39.91], [5.67, 0.37, 39.91], [5.89, 15.76, 36.81], [1.63, 14.56, 36.82], [1.78, 16.64, 35.26], [5.75, 0.27, 34.3], [0.8, 15.15, 33.39], [4.78, 16.64, 32.44], [2.9, 15.69, 30.9], [0.69, 17.56, 30.87], [0.07, 11.17, 54.83], [3.77, 12.98, 54.85], [3.91, 15.04, 53.28], [5.89, 13.55, 52.34], [2.92, 13.55, 51.42], [4.9, 12.07, 50.49], [5.04, 14.15, 48.93], [0.79, 12.96, 48.93], [2.98, 13.47, 45.83], [4.68, 12.28, 45.84], [4.83, 14.35, 44.28], [0.86, 12.86, 43.33], [3.84, 12.87, 42.41], [5.82, 11.38, 41.47], [0.01, 13.46, 39.91], [3.69, 15.25, 39.91], [3.9, 12.78, 36.81], [5.6, 11.59, 36.82], [5.75, 13.67, 35.26], [3.78, 15.16, 34.29], [4.76, 12.18, 33.41], [2.79, 13.65, 32.46], [0.87, 12.74, 31.01], [4.67, 14.59, 30.78], [4.04, 17.12, 54.83], [1.78, 1.07, 54.85], [1.92, 3.14, 53.28], [3.91, 1.65, 52.34], [0.93, 1.65, 51.42], [2.92, 0.16, 50.49], [3.06, 2.24, 48.93], [4.76, 1.06, 48.93], [1.0, 1.57, 45.83], [2.69, 0.37, 45.84], [2.84, 2.45, 44.28], [4.83, 0.96, 43.33], [1.85, 0.96, 42.41], [3.83, 17.33, 41.47], [3.97, 1.56, 39.91], [1.71, 3.35, 39.91], [1.92, 0.88, 36.81], [3.61, 17.54, 36.82], [3.76, 1.76, 35.26], [1.77, 3.26, 34.3], [2.78, 0.27, 33.39], [0.78, 1.75, 32.45], [4.89, 0.83, 30.84], [2.69, 2.69, 30.98], [0.07, 2.24, 54.83], [3.77, 4.05, 54.85], [3.91, 6.12, 53.28], [5.89, 4.62, 52.34], [2.92, 4.62, 51.42], [4.9, 3.14, 50.49], [5.04, 5.22, 48.93], [0.79, 4.03, 48.93], [2.98, 4.54, 45.83], [4.68, 3.35, 45.84], [4.83, 5.43, 44.28], [0.86, 3.94, 43.33], [3.84, 3.94, 42.41], [5.82, 2.45, 41.47], [0.01, 4.53, 39.91], [3.69, 6.32, 39.91], [3.9, 3.86, 36.81], [5.6, 2.66, 36.82], [5.75, 4.74, 35.26], [3.76, 6.22, 34.33], [4.76, 3.26, 33.38], [2.76, 4.77, 32.46], [0.92, 3.78, 30.73], [4.61, 5.69, 30.91]], "relaxed_positions_A": [[2.96, 5.99, 6.59], [1.22, 4.36, 6.73], [4.75, 1.61, 6.73], [2.97, 2.97, 8.23], [5.95, 5.95, 8.3], [4.49, 4.51, 9.83], [1.46, 1.44, 9.83], [5.95, 2.98, 11.26], [2.98, 5.95, 11.26], [4.42, 1.54, 12.68], [1.54, 4.42, 12.68], [5.95, 5.95, 14.22], [2.98, 2.98, 14.22], [1.54, 1.54, 15.75], [4.42, 4.42, 15.75], [2.98, 5.95, 17.18], [5.95, 2.98, 17.18], [1.44, 4.51, 18.61], [4.51, 1.44, 18.61], [2.98, 2.98, 20.14], [5.95, 5.95, 20.14], [4.51, 4.51, 21.68], [1.44, 1.44, 21.68], [5.95, 2.98, 23.1], [2.98, 5.95, 23.1], [4.43, 1.53, 24.51], [1.54, 4.39, 24.51], [0.01, 0.02, 26.09], [2.98, 2.94, 26.06], [1.67, 1.44, 27.62], [4.28, 4.47, 27.63], [0.21, 3.21, 28.61], [2.96, 11.94, 6.59], [1.22, 10.31, 6.73], [4.75, 7.56, 6.73], [2.97, 8.92, 8.23], [5.95, 11.9, 8.3], [4.49, 10.47, 9.83], [1.46, 7.39, 9.83], [5.95, 8.93, 11.26], [2.98, 11.9, 11.26], [4.42, 7.49, 12.68], [1.54, 10.37, 12.68], [5.95, 11.9, 14.22], [2.98, 8.93, 14.22], [1.54, 7.49, 15.75], [4.42, 10.37, 15.75], [2.98, 11.9, 17.18], [5.95, 8.93, 17.18], [1.44, 10.46, 18.61], [4.51, 7.39, 18.61], [2.98, 8.93, 20.14], [5.95, 11.9, 20.14], [4.51, 10.46, 21.68], [1.44, 7.39, 21.68], [5.95, 8.93, 23.1], [2.98, 11.9, 23.1], [4.46, 7.47, 24.49], [1.52, 10.38, 24.54], [5.93, 5.9, 26.08], [3.01, 8.91, 26.01], [1.78, 7.27, 27.48], [4.32, 10.41, 27.62], [0.16, 8.87, 28.39], [2.96, 0.04, 6.59], [1.22, 16.26, 6.73], [4.75, 13.51, 6.73], [2.97, 14.87, 8.23], [5.95, 17.86, 8.3], [4.49, 16.42, 9.83], [1.46, 13.34, 9.83], [5.95, 14.88, 11.26], [2.98, 17.86, 11.26], [4.42, 13.44, 12.68], [1.54, 16.32, 12.68], [5.95, 17.86, 14.22], [2.98, 14.88, 14.22], [1.54, 13.44, 15.75], [4.42, 16.32, 15.75], [2.98, 17.86, 17.18], [5.95, 14.88, 17.18], [1.44, 16.42, 18.61], [4.51, 13.34, 18.61], [2.98, 14.88, 20.14], [5.95, 17.86, 20.14], [4.51, 16.42, 21.68], [1.44, 13.34, 21.68], [5.95, 14.88, 23.1], [2.98, 17.86, 23.1], [4.41, 13.45, 24.55], [1.51, 16.34, 24.51], [5.95, 11.93, 26.15], [2.94, 14.92, 26.06], [1.6, 13.45, 27.67], [4.22, 16.51, 27.56], [5.64, 14.77, 28.64], [2.05, 5.22, 54.85], [5.75, 7.03, 54.87], [5.89, 9.09, 53.3], [1.92, 7.6, 52.36], [4.9, 7.6, 51.44], [0.93, 6.12, 50.51], [1.07, 8.2, 48.95], [2.77, 7.01, 48.95], [4.97, 7.52, 45.85], [0.71, 6.33, 45.86], [0.86, 8.4, 44.3], [2.84, 6.91, 43.35], [5.82, 6.92, 42.43], [1.85, 5.43, 41.49], [1.99, 7.51, 39.93], [5.67, 9.3, 39.93], [5.88, 6.83, 36.83], [1.63, 5.64, 36.84], [1.78, 7.72, 35.28], [5.74, 9.19, 34.36], [0.78, 6.23, 33.39], [4.74, 7.72, 32.49], [2.87, 6.85, 30.95], [0.51, 8.75, 30.72], [4.03, 8.19, 54.85], [1.78, 10.0, 54.87], [1.92, 12.07, 53.3], [3.9, 10.58, 52.36], [0.93, 10.58, 51.44], [2.91, 9.09, 50.51], [3.05, 11.17, 48.95], [4.75, 9.99, 48.95], [1.0, 10.5, 45.85], [2.69, 9.3, 45.86], [2.84, 11.38, 44.3], [4.82, 9.89, 43.35], [1.85, 9.89, 42.43], [3.83, 8.4, 41.49], [3.97, 10.49, 39.93], [1.7, 12.28, 39.93], [1.92, 9.81, 36.83], [3.61, 8.61, 36.84], [3.76, 10.69, 35.28], [1.78, 12.19, 34.35], [2.75, 9.19, 33.42], [0.79, 10.69, 32.51], [4.76, 9.87, 31.15], [2.61, 11.63, 30.87], [2.05, 14.15, 54.85], [5.75, 15.96, 54.87], [5.89, 0.16, 53.3], [1.92, 16.53, 52.36], [4.9, 16.53, 51.44], [0.93, 15.04, 50.51], [1.07, 17.13, 48.95], [2.77, 15.94, 48.95], [4.97, 16.45, 45.85], [0.71, 15.25, 45.86], [0.86, 17.33, 44.3], [2.84, 15.84, 43.35], [5.82, 15.84, 42.43], [1.85, 14.35, 41.49], [1.99, 16.44, 39.93], [5.67, 0.37, 39.93], [5.88, 15.76, 36.83], [1.63, 14.56, 36.84], [1.78, 16.64, 35.28], [5.74, 0.28, 34.31], [0.79, 15.15, 33.4], [4.77, 16.64, 32.44], [2.89, 15.7, 30.91], [0.7, 17.57, 30.88], [0.07, 11.17, 54.85], [3.76, 12.98, 54.87], [3.91, 15.04, 53.3], [5.89, 13.55, 52.36], [2.91, 13.55, 51.44], [4.9, 12.07, 50.51], [5.04, 14.15, 48.95], [0.79, 12.96, 48.95], [2.98, 13.47, 45.85], [4.68, 12.28, 45.86], [4.83, 14.36, 44.3], [0.86, 12.87, 43.35], [3.83, 12.87, 42.43], [5.81, 11.38, 41.49], [0.0, 13.46, 39.93], [3.69, 15.25, 39.93], [3.9, 12.79, 36.83], [5.59, 11.59, 36.84], [5.74, 13.67, 35.28], [3.77, 15.16, 34.32], [4.75, 12.19, 33.42], [2.78, 13.65, 32.46], [0.86, 12.74, 31.0], [4.67, 14.61, 30.76], [4.03, 17.12, 54.85], [1.78, 1.08, 54.87], [1.92, 3.14, 53.3], [3.9, 1.65, 52.36], [0.93, 1.65, 51.44], [2.91, 0.16, 50.51], [3.05, 2.25, 48.95], [4.75, 1.06, 48.95], [1.0, 1.57, 45.85], [2.69, 0.37, 45.86], [2.84, 2.45, 44.3], [4.82, 0.96, 43.35], [1.85, 0.96, 42.43], [3.83, 17.33, 41.49], [3.97, 1.56, 39.93], [1.7, 3.35, 39.93], [1.92, 0.88, 36.83], [3.61, 17.54, 36.84], [3.76, 1.76, 35.28], [1.77, 3.26, 34.32], [2.77, 0.27, 33.4], [0.78, 1.76, 32.45], [4.88, 0.82, 30.84], [2.71, 2.68, 30.99], [0.07, 2.24, 54.85], [3.76, 4.05, 54.87], [3.91, 6.12, 53.3], [5.89, 4.63, 52.36], [2.91, 4.63, 51.44], [4.9, 3.14, 50.51], [5.04, 5.22, 48.95], [0.79, 4.04, 48.95], [2.98, 4.55, 45.85], [4.68, 3.35, 45.86], [4.83, 5.43, 44.3], [0.86, 3.94, 43.35], [3.83, 3.94, 42.43], [5.81, 2.45, 41.49], [0.0, 4.53, 39.93], [3.69, 6.32, 39.93], [3.9, 3.86, 36.83], [5.59, 2.66, 36.84], [5.74, 4.74, 35.28], [3.76, 6.22, 34.34], [4.76, 3.26, 33.39], [2.76, 4.77, 32.46], [0.93, 3.74, 30.7], [4.61, 5.7, 30.91]], "largest_force_eV_per_A": 0.049}, "notes_on_the_results": {"known_limit": "Our DFT code often warns that a k-mesh, which is shifted off Γ, lacks the crystal's symmetry. For 107 bulk crystals with that warning, the HSE06 gaps were within 0.1 eV of VASP's. Its effect on the slabs is untested. ", "warnings": ["Cu₂ZnSiTe₄'s bare levels, and so the dipole, are those of its partly filled plane, and may be far from a real surface's. So may the line-up, where the crystals hardly bond.", "In r²SCAN's narrower gaps the two crystals' bands overlap, so charge that passes between them may make the offsets too small.", "Alone, the slab of Cu₂ZnSiTe₄ has rearranged, moving an atom of Cu by 1.2 Å. Its bare levels are that slab's, and the work is measured against it."]}, "run_times": ["structure search with the learned potential PET-MAD and D3 (240 atoms): 451 s on 16 vCPUs (AMD EPYC).", "r²SCAN+rVV10 potentials and edges of a bulk crystal in our DFT code, 2 runs (8 atoms): 7 to 8 s each on 16 vCPUs (AMD EPYC, Intel Xeon).", "HSE06 band edges of a bulk crystal in our DFT code, 2 runs (8 atoms): 13 to 17 s each on 16 vCPUs (AMD EPYC, Intel Xeon).", "r²SCAN+rVV10 relaxation of a slab in our DFT code (240 atoms): 710 s on 60 vCPUs (Intel Xeon).", "r²SCAN+rVV10 single point of a slab in our DFT code (240 atoms): 418 s on 60 vCPUs (Intel Xeon).", "r²SCAN+rVV10 relaxation of a slab in our DFT code, 2 runs (96 to 144 atoms): 341 to 490 s each on 16 vCPUs (Intel Xeon).", "r²SCAN+rVV10 single point of a slab in our DFT code, 2 runs (96 to 144 atoms): 168 to 177 s each on 16 vCPUs (Intel Xeon)."]}